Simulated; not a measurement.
{"material": "P-31m BaSb₂O₆(10-12) on P6₃/mmc CuScO₂(11-20)", "family": "junctions of semiconductors and insulators", "design": {"substrate": "CuScO2", "film": "BaSb2O6", "fit": 1}, "method": "One abrupt interface between two stoichiometric slabs in vacuum, at 0 K, with the film strained to the substrate. Indices are on the axes of each space group's standard setting. Each crystal was relaxed beforehand in r²SCAN+rVV10 in VASP. The learned potential PET-MAD ranked its faces and endings, and with D3 chose the arrangement, and but for magnetic metals and some other magnets set the film's thinning and inner displacements and each slab's far face, which DFT holds as they are. r²SCAN+rVV10 in our DFT code (PAW, 480 eV, dipole correction) relaxed up to 6 Å on each side of the interface, and the same atoms of each slab alone, for up to three pairs of endings. The values are those of the pair with the highest work of separation less the cost of its two cuts, which is the potential's less what the bare slabs gain in DFT. Band edges are those of the unstrained bulk crystals in HSE06, plus any spin–orbit shift from r²SCAN in VASP, lined up by the atoms' potentials in each slab's middle, and followed to the interface along any field there.", "check_against_measurements": {"summary": "The valence offsets were compared with published measurements on 103 pairs, whatever face was measured, and the conduction offsets on 40, many of them derived from measured gaps. They were 0.91 and 0.93 eV off (root mean square). Half of the valence offsets were within 0.38 eV, but 19 missed by over 1 eV, and the worst by 3.9 eV. Sorted afterwards, those with a face that is said to be made neutral by a partly filled plane, or with a warning of a field, did no better than predicting no change, and those with a gap of over 6 eV were about 1.2 eV off. The work and the dipole are unchecked. About a fifth of the library was added after this comparison: most of its magnets, ordered alloys and semimetals, every crystal of over 24 atoms, and those with Pr, Nd or a noble gas.", "properties": {"valence offset": {"bar": "missed, with a mean error in a change of 0.92 eV, against a bar of 0.35 and 1.76 for predicting no change", "least_change_taken_as_resolved": "0.95 eV"}, "conduction offset": {"bar": "missed, with a mean error in a change of 0.70 eV, against a bar of 0.35 and 1.42 for predicting no change", "least_change_taken_as_resolved": "0.95 eV"}}}, "warnings": ["Nothing tests how far the two crystals would react in time, or whether this interface could be grown. Other faces, endings or oxygen contents can give very different values."], "substrate": {"formula": "CuScO2", "space_group": "P6_3/mmc", "lattice_lengths_A": [3.212, 3.212, 11.378], "face": "(11-20)", "cells_in_the_ending": 1, "outer_planes_before_relaxing": "Cu₂Sc₂O₄, Cu₂Sc₂O₄ at 1.6 Å", "on_the_relaxed_bare_face": "each element's outermost atom lies at a depth of 0.0 Å for O, 0.1 Å for Sc and 0.1 Å for Cu", "hse06_gap_eV": 3.65, "r2scan_rvv10_gap_without_spin_orbit_coupling_eV": 2.55, "spin_orbit_coupling_included": true, "bare_ionisation_energy_eV": 4.9, "bare_electron_affinity_eV": 1.25}, "film": {"formula": "BaSb2O6", "space_group": "P-31m", "lattice_lengths_A": [5.313, 5.313, 5.758], "face": "(10-12)", "cells_in_the_ending": 1, "outer_planes_before_relaxing": "SbO, O at 0.4 Å, BaO₂ at 1.0 Å, SbO at 1.6 Å", "on_the_relaxed_bare_face": "each element's outermost atom lies at a depth of 0.0 Å for O, 0.6 Å for Sb and 1.0 Å for Ba", "note": "The lattice lengths are the unstrained crystal's, and the bare levels the strained film's.", "hse06_gap_eV": 4.87, "r2scan_rvv10_gap_without_spin_orbit_coupling_eV": 3.77, "spin_orbit_coupling_included": true, "bare_ionisation_energy_eV": 8.45, "bare_electron_affinity_eV": 3.58}, "fit": "1 cell of BaSb₂O₆(10-12) on 1 of CuScO₂(11-20), with [1-210] along [1-100], in 63.3 Å² and 168 atoms; the film is strained by +4.8% and +4.7% in the plane and −4.1% along its normal", "values": {"valence_offset_eV": -3.09, "conduction_offset_eV": -1.88, "work_of_separation_J_per_m2": 1.42, "shortest_distance_across_A": 1.97, "interface_dipole_eV": 0.45, "alignment": "staggered (type II), with the lower conduction edge in BaSb₂O₆ and the higher valence edge in CuScO₂"}, "standard_errors": {}, "definitions": {"valence_offset_eV": "The film's valence edge less the substrate's.", "conduction_offset_eV": "The film's conduction edge less the substrate's.", "work_of_separation_J_per_m2": "The energy to part the interface into two relaxed slabs, with the film still strained.", "shortest_distance_across_A": "The shortest distance between an atom of the substrate and one of the film.", "interface_dipole_eV": "How far joining raises the film's levels against the substrate's, from where a common vacuum level puts them."}, "search": ["the learned potential PET-MAD, with D3's dispersion, relaxed 32 placings, and has a work of separation of 1.53 J/m² for this one", "CuScO₂ ends, before relaxing and in one cell of its face, in Cu₂Sc₂O₄, Cu₂Sc₂O₄ at 1.6 Å", "BaSb₂O₆ ends, before relaxing and in one cell of its face, in SbO, O at 0.4 Å, BaO₂ at 1.0 Å, SbO at 1.6 Å"], "other_endings": [], "bonding": "shortest distance across 1.97 Å (Sb–O, the film's atom first); contacts within 1.17 times their covalent radii and 0.7 Å of both atoms' shortest: Sb–O 1.6 per nm² at 1.97 Å, O–Sc 4.7 per nm² at 2.17–2.23 Å, Ba–O 3.2 per nm² at 2.94–3.28 Å, Ba–Cu 1.6 per nm² at 3.07 Å", "structure": {"cell_A": [[5.564, 0.0, 0.0], [0.0, 11.378, 0.0], [0.0, 0.0, 50.4]], "symbols": "Cu Cu Sc Sc O O O O Cu Cu Sc Sc O O O O Cu Cu Sc Sc O O O O Cu Cu Sc Sc O O O O Cu Cu Sc Sc O O O O Cu Cu Sc Sc O O O O Cu Cu Sc Sc O O O O Cu Cu Sc Sc O O O O Cu Cu Sc Sc O O O O Cu Cu Sc Sc O O O O Cu Cu Sc Sc O O O O Cu Cu Sc Sc O O O O O Sb O O Ba O O Sb O O Sb O O Ba O O Sb O O Sb O O Ba O O Sb O O Sb O O Ba O O Sb O O Sb O O Ba O O Sb O O Sb O O Ba O O Sb O O Sb O O Ba O O Sb O O Sb O O Ba O O Sb O", "substrate_atoms": 96, "positions_from_the_learned_potential_A": [[1.07, 2.84, 6.97], [4.5, 8.53, 6.97], [2.78, 11.37, 6.95], [2.78, 5.68, 6.95], [1.07, 1.03, 6.83], [4.49, 10.33, 6.84], [4.49, 6.72, 6.83], [1.07, 4.65, 6.84], [3.66, 2.84, 8.43], [1.9, 8.53, 8.43], [5.56, 11.38, 8.26], [5.56, 5.69, 8.26], [3.71, 1.03, 8.38], [1.85, 10.35, 8.38], [1.85, 6.72, 8.38], [3.71, 4.66, 8.38], [0.94, 2.84, 9.95], [4.63, 8.53, 9.95], [2.78, 0.0, 10.02], [2.78, 5.69, 10.02], [0.93, 1.01, 9.96], [4.64, 10.36, 9.97], [4.63, 6.7, 9.97], [0.93, 4.67, 9.97], [3.71, 2.84, 11.56], [1.85, 8.53, 11.56], [5.56, 0.0, 11.56], [5.56, 5.69, 11.56], [3.71, 1.02, 11.56], [1.85, 10.36, 11.56], [1.85, 6.71, 11.56], [3.71, 4.67, 11.56], [0.93, 2.84, 13.17], [4.64, 8.53, 13.17], [2.78, 0.0, 13.17], [2.78, 5.69, 13.17], [0.93, 1.02, 13.17], [4.64, 10.36, 13.17], [4.64, 6.71, 13.17], [0.93, 4.67, 13.17], [3.71, 2.84, 14.77], [1.85, 8.53, 14.77], [5.56, 0.0, 14.77], [5.56, 5.69, 14.77], [3.71, 1.02, 14.77], [1.85, 10.36, 14.77], [1.85, 6.71, 14.77], [3.71, 4.67, 14.77], [0.93, 2.84, 16.38], [4.64, 8.53, 16.38], [2.78, 0.0, 16.38], [2.78, 5.69, 16.38], [0.93, 1.02, 16.38], [4.64, 10.36, 16.38], [4.64, 6.71, 16.38], [0.93, 4.67, 16.38], [3.71, 2.84, 17.98], [1.85, 8.53, 17.98], [5.56, 0.0, 17.98], [5.56, 5.69, 17.98], [3.71, 1.02, 17.98], [1.85, 10.36, 17.98], [1.85, 6.71, 17.98], [3.71, 4.67, 17.98], [0.91, 2.84, 19.59], [4.64, 8.52, 19.59], [2.78, 11.37, 19.59], [2.78, 5.69, 19.58], [0.92, 1.02, 19.58], [4.64, 10.34, 19.56], [4.65, 6.7, 19.6], [0.92, 4.67, 19.59], [3.77, 2.82, 21.12], [1.86, 8.51, 21.16], [0.0, 11.33, 21.17], [0.01, 5.69, 21.23], [3.73, 1.0, 21.13], [1.85, 10.34, 21.1], [1.87, 6.67, 21.2], [3.73, 4.64, 21.12], [0.84, 2.79, 22.73], [4.61, 8.42, 22.73], [2.77, 0.05, 22.81], [2.8, 5.49, 22.77], [0.85, 0.99, 22.82], [4.58, 10.25, 22.72], [4.62, 6.61, 22.91], [0.91, 4.6, 22.83], [4.02, 2.68, 23.81], [1.7, 8.53, 23.72], [5.5, 11.06, 24.32], [5.46, 5.49, 24.53], [3.86, 0.95, 24.3], [1.7, 10.29, 23.97], [1.75, 6.73, 24.18], [3.79, 4.43, 24.18], [4.83, 2.03, 43.57], [5.41, 3.78, 42.96], [1.09, 5.02, 43.57], [1.51, 0.23, 42.86], [0.09, 7.35, 42.52], [4.09, 4.94, 42.34], [4.32, 10.6, 42.34], [5.41, 0.86, 41.98], [0.52, 2.77, 41.44], [1.96, 9.03, 41.47], [2.61, 10.98, 41.33], [3.73, 1.26, 40.9], [4.2, 7.55, 40.47], [2.76, 3.8, 40.38], [0.92, 0.25, 40.4], [1.37, 6.69, 40.01], [2.5, 8.36, 39.66], [3.19, 10.22, 39.55], [4.66, 5.12, 39.02], [5.29, 7.05, 38.85], [0.8, 8.75, 38.58], [1.39, 3.5, 38.13], [5.28, 11.37, 38.09], [3.6, 7.85, 38.05], [4.2, 2.6, 37.6], [5.27, 4.31, 37.31], [0.33, 6.24, 37.14], [1.88, 1.03, 36.7], [2.5, 2.96, 36.53], [3.58, 4.66, 36.24], [4.17, 10.79, 35.79], [2.5, 7.28, 35.75], [0.82, 3.76, 35.71], [1.41, 9.89, 35.26], [2.49, 0.22, 34.97], [3.11, 2.15, 34.8], [4.66, 8.32, 34.36], [5.29, 10.25, 34.19], [0.8, 0.57, 33.9], [1.39, 6.7, 33.44], [5.28, 3.19, 33.41], [3.6, 11.05, 33.37], [4.2, 5.81, 32.92], [5.27, 7.51, 32.62], [0.33, 9.44, 32.45], [1.88, 4.23, 32.02], [2.5, 6.16, 31.85], [3.58, 7.86, 31.56], [4.17, 2.61, 31.1], [2.5, 10.48, 31.07], [0.82, 6.96, 31.03], [1.41, 1.75, 30.54], [2.49, 3.44, 30.3], [3.1, 5.36, 30.1], [4.59, 0.28, 29.71], [5.28, 2.15, 29.5], [0.81, 3.81, 29.19], [1.2, 10.09, 28.75], [5.23, 6.35, 28.75], [3.59, 2.96, 28.67], [3.96, 9.21, 28.36], [5.06, 10.83, 27.97], [0.2, 1.37, 27.7], [1.69, 7.62, 27.53], [2.32, 9.56, 27.2], [3.34, 11.27, 26.97], [4.29, 6.13, 26.22], [2.41, 2.46, 26.48], [0.52, 10.32, 26.32], [1.35, 5.12, 26.14], [2.5, 6.68, 26.01], [3.07, 8.61, 25.65]], "relaxed_positions_A": [[1.07, 2.84, 6.97], [4.5, 8.53, 6.97], [2.78, 11.37, 6.95], [2.78, 5.68, 6.95], [1.07, 1.03, 6.83], [4.49, 10.33, 6.84], [4.49, 6.72, 6.83], [1.07, 4.65, 6.84], [3.66, 2.84, 8.43], [1.9, 8.53, 8.43], [5.56, 11.38, 8.26], [5.56, 5.69, 8.26], [3.71, 1.03, 8.38], [1.85, 10.35, 8.38], [1.85, 6.72, 8.38], [3.71, 4.66, 8.38], [0.94, 2.84, 9.95], [4.63, 8.53, 9.95], [2.78, 0.0, 10.02], [2.78, 5.69, 10.02], [0.93, 1.01, 9.96], [4.64, 10.36, 9.97], [4.63, 6.7, 9.97], [0.93, 4.67, 9.97], [3.71, 2.84, 11.56], [1.85, 8.53, 11.56], [5.56, 0.0, 11.56], [5.56, 5.69, 11.56], [3.71, 1.02, 11.56], [1.85, 10.36, 11.56], [1.85, 6.71, 11.56], [3.71, 4.67, 11.56], [0.93, 2.84, 13.17], [4.64, 8.53, 13.17], [2.78, 0.0, 13.17], [2.78, 5.69, 13.17], [0.93, 1.02, 13.17], [4.64, 10.36, 13.17], [4.64, 6.71, 13.17], [0.93, 4.67, 13.17], [3.71, 2.84, 14.77], [1.85, 8.53, 14.77], [5.56, 0.0, 14.77], [5.56, 5.69, 14.77], [3.71, 1.02, 14.77], [1.85, 10.36, 14.77], [1.85, 6.71, 14.77], [3.71, 4.67, 14.77], [0.93, 2.84, 16.38], [4.64, 8.53, 16.38], [2.78, 0.0, 16.38], [2.78, 5.69, 16.38], [0.93, 1.02, 16.38], [4.64, 10.36, 16.38], [4.64, 6.71, 16.38], [0.93, 4.67, 16.38], [3.71, 2.84, 17.98], [1.85, 8.53, 17.98], [5.56, 0.0, 17.98], [5.56, 5.69, 17.98], [3.71, 1.02, 17.98], [1.85, 10.36, 17.98], [1.85, 6.71, 17.98], [3.71, 4.67, 17.98], [0.91, 2.85, 19.59], [4.65, 8.52, 19.59], [2.78, 11.37, 19.58], [2.78, 5.7, 19.58], [0.92, 1.03, 19.58], [4.64, 10.34, 19.56], [4.65, 6.71, 19.61], [0.92, 4.67, 19.61], [3.77, 2.82, 21.15], [1.86, 8.51, 21.18], [0.01, 11.34, 21.16], [0.01, 5.71, 21.23], [3.74, 1.01, 21.13], [1.85, 10.35, 21.12], [1.87, 6.67, 21.21], [3.74, 4.65, 21.13], [0.84, 2.8, 22.75], [4.63, 8.43, 22.74], [2.78, 0.07, 22.82], [2.8, 5.5, 22.77], [0.86, 1.0, 22.83], [4.59, 10.25, 22.71], [4.62, 6.61, 22.93], [0.9, 4.61, 22.84], [4.05, 2.69, 23.82], [1.71, 8.54, 23.74], [5.51, 11.05, 24.31], [5.45, 5.49, 24.52], [3.89, 0.96, 24.33], [1.74, 10.31, 24.01], [1.74, 6.74, 24.2], [3.78, 4.43, 24.2], [4.82, 2.0, 43.54], [5.41, 3.75, 42.93], [1.09, 4.99, 43.54], [1.5, 0.21, 42.83], [0.09, 7.32, 42.49], [4.08, 4.91, 42.31], [4.31, 10.57, 42.3], [5.4, 0.83, 41.94], [0.51, 2.74, 41.4], [1.95, 9.01, 41.44], [2.6, 10.95, 41.3], [3.72, 1.23, 40.87], [4.2, 7.52, 40.43], [2.76, 3.77, 40.35], [0.92, 0.22, 40.36], [1.37, 6.66, 39.97], [2.5, 8.33, 39.63], [3.18, 10.19, 39.51], [4.65, 5.1, 38.99], [5.28, 7.02, 38.82], [0.79, 8.72, 38.54], [1.38, 3.47, 38.09], [5.27, 11.34, 38.06], [3.6, 7.82, 38.02], [4.19, 2.58, 37.57], [5.27, 4.28, 37.27], [0.33, 6.21, 37.1], [1.88, 1.0, 36.67], [2.5, 2.93, 36.5], [3.58, 4.63, 36.2], [4.17, 10.76, 35.75], [2.49, 7.25, 35.71], [0.82, 3.73, 35.68], [1.41, 9.87, 35.23], [2.49, 0.19, 34.93], [3.11, 2.12, 34.76], [4.66, 8.29, 34.33], [5.28, 10.22, 34.16], [0.79, 0.54, 33.86], [1.38, 6.67, 33.41], [5.27, 3.16, 33.37], [3.6, 11.02, 33.34], [4.19, 5.78, 32.89], [5.27, 7.48, 32.59], [0.33, 9.41, 32.42], [1.88, 4.2, 31.99], [2.5, 6.13, 31.82], [3.58, 7.83, 31.52], [4.17, 2.59, 31.07], [2.49, 10.45, 31.03], [0.82, 6.94, 31.0], [1.4, 1.73, 30.53], [2.48, 3.41, 30.26], [3.09, 5.33, 30.07], [4.58, 0.26, 29.71], [5.27, 2.12, 29.48], [0.8, 3.78, 29.17], [1.17, 10.08, 28.76], [5.25, 6.28, 28.67], [3.59, 2.95, 28.64], [3.94, 9.2, 28.39], [5.04, 10.81, 27.97], [0.18, 1.34, 27.7], [1.69, 7.62, 27.56], [2.3, 9.55, 27.22], [3.32, 11.25, 27.0], [4.27, 6.14, 26.22], [2.39, 2.43, 26.39], [0.5, 10.29, 26.34], [1.33, 5.14, 26.18], [2.48, 6.69, 26.01], [3.05, 8.61, 25.68]], "largest_force_eV_per_A": 0.058}, "run_times": ["structure search with the learned potential PET-MAD and D3 (168 atoms): 604 s on 16 vCPUs (AMD EPYC).", "r²SCAN+rVV10 potentials and edges of a bulk crystal in our DFT code, 2 runs (8 to 9 atoms): 4 to 5 s each on 16 vCPUs (AMD EPYC).", "HSE06 band edges of a bulk crystal in our DFT code, 2 runs (8 to 9 atoms): 6 to 8 s each on 16 vCPUs (AMD EPYC).", "r²SCAN+rVV10 relaxation of a slab in our DFT code, 3 runs (72 to 168 atoms): 64 to 509 s each on 16 vCPUs (AMD EPYC).", "r²SCAN+rVV10 single point of a slab in our DFT code, 3 runs (72 to 168 atoms): 44 to 211 s each on 16 vCPUs (AMD EPYC, Intel Xeon)."]}